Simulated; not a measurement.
{"formula": "GeSbSe", "space_group": "Pnna", "property": "Bader charges", "method": {"name": "r²SCAN+rVV10, with Bader's analysis of the density", "program": "our DFT code", "known_error": "In our tests on over 100 crystals, our DFT code's and VASP's mean charges of an element differed by 0.01 e in the median, and by about 0.3 e at most, in perchlorates, where our DFT code's match a calculation with all the electrons."}, "notes": ["A Bader charge is not an oxidation state: in a salt it's usually smaller, and in an alloy it also counts how the atoms share the space.", "Our own script averages the atoms' charges, and gives any maximum of the density on a bond between two like atoms of a non-metal or metalloid to those atoms.", "The values leave out spin–orbit coupling.", "The remaining notes are on the crystal's structure and ground state.", "The gap in r²SCAN+rVV10 is typically 20 to 30% too narrow, by our tests."], "structure": {"cell": {"a": 5.364, "b": 10.746, "c": 12.353}, "sites": [["Ge", "4c", 0.25, 0, 0.2419], ["Ge", "4d", 0.68, 0.25, 0.25], ["Sb", "8e", 0.0741, 0.5995, 0.8819], ["Se", "8e", 0.075, 0.6464, 0.3803]], "relaxed_in": "r²SCAN+rVV10", "starting_structure": "a guess, made by putting other elements into another crystal's structure, and relaxing or resizing it with learned potentials"}, "values": {"mean_charges_e": {"Ge": 0.46, "Sb": 0.11, "Se": -0.57}, "mean_basin_volumes_Å3": {"Ge": 20.0, "Sb": 33.0, "Se": 36.1}}, "ground_state": {"method": "r²SCAN+rVV10", "program": "our DFT code", "energy_above_hull_meV_per_atom": 14, "magnetic_order": "none"}, "run_times": {"this_property": ["Our DFT code, r²SCAN+rVV10 single point with Bader charges (24 atoms, 60 k-points): 30 s on 16 vCPUs (AMD EPYC)."]}}